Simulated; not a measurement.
{"material": "P2₁/c La₂SiO₅(10-1) on I4₁/amd CaCrO₄(101)", "family": "junctions of semiconductors and insulators", "design": {"substrate": "CaCrO4", "film": "La2SiO5", "fit": 1}, "method": "One abrupt interface between two stoichiometric slabs in vacuum, at 0 K, with the film strained to the substrate. Indices are on the axes of each space group's standard setting. Each crystal was relaxed beforehand in r²SCAN+rVV10 in VASP. The learned potential PET-MAD ranked its faces and endings, and with D3 chose the arrangement, and but for magnetic metals and some other magnets set the film's thinning and inner displacements and each slab's far face, which DFT holds as they are. r²SCAN+rVV10 in our DFT code (PAW, 480 eV, dipole correction) relaxed up to 6 Å on each side of the interface, and the same atoms of each slab alone, for up to three pairs of endings. The values are those of the pair with the highest work of separation less the cost of its two cuts, which is the potential's less what the bare slabs gain in DFT. Band edges are those of the unstrained bulk crystals in HSE06, plus any spin–orbit shift from r²SCAN in VASP, lined up by the atoms' potentials in each slab's middle, and followed to the interface along any field there.", "check_against_measurements": {"summary": "The valence offsets were compared with published measurements on 103 pairs, whatever face was measured, and the conduction offsets on 40, many of them derived from measured gaps. They were 0.91 and 0.93 eV off (root mean square). Half of the valence offsets were within 0.38 eV, but 19 missed by over 1 eV, and the worst by 3.9 eV. Sorted afterwards, those with a face that is said to be made neutral by a partly filled plane, or with a warning of a field, did no better than predicting no change, and those with a gap of over 6 eV were about 1.2 eV off. The work and the dipole are unchecked. About a fifth of the library was added after this comparison: most of its magnets, ordered alloys and semimetals, every crystal of over 24 atoms, and those with Pr, Nd or a noble gas.", "properties": {"valence offset": {"bar": "missed, with a mean error in a change of 0.92 eV, against a bar of 0.35 and 1.76 for predicting no change", "least_change_taken_as_resolved": "0.95 eV"}, "conduction offset": {"bar": "missed, with a mean error in a change of 0.70 eV, against a bar of 0.35 and 1.42 for predicting no change", "least_change_taken_as_resolved": "0.95 eV"}}}, "known_limit": "Our DFT code often warns that a k-mesh, which is shifted off Γ, lacks the crystal's symmetry. For 107 bulk crystals with that warning, the HSE06 gaps were within 0.1 eV of VASP's. Its effect on the slabs is untested.", "warnings": ["Only those faces of La₂SiO₅ that have small cells were tried, so it may have one of lower energy.", "Nothing tests how far the two crystals would react in time, or whether this interface could be grown. Other faces, endings or oxygen contents can give very different values."], "caution": "Some of these results are doubtful; see the notes after them.", "substrate": {"formula": "CaCrO4", "space_group": "I4_1/amd", "lattice_lengths_A": [7.217, 7.217, 6.256], "face": "(101)", "cells_in_the_ending": 1, "outer_planes_before_relaxing": "Ca, O₂ at 0.4 Å, O at 0.7 Å, CrO at 1.1 Å", "on_the_relaxed_bare_face": "each element's outermost atom lies at a depth of 0.0 Å for O, 0.0 Å for Ca and 0.7 Å for Cr", "hse06_gap_eV": 3.56, "r2scan_rvv10_gap_without_spin_orbit_coupling_eV": 2.47, "spin_orbit_coupling_included": false, "bare_ionisation_energy_eV": 6.81, "bare_electron_affinity_eV": 3.25}, "film": {"formula": "La2SiO5", "space_group": "P2_1/c", "lattice_lengths_A": [9.279, 7.502, 7.012], "face": "(10-1)", "cells_in_the_ending": 1, "outer_planes_before_relaxing": "O₂, O₃ at 0.4 Å, La₂Si at 1.0 Å, La₂Si at 1.3 Å", "on_the_relaxed_bare_face": "each element's outermost atom lies at a depth of 0.0 Å for O, 0.9 Å for La and 1.1 Å for Si", "note": "The lattice lengths are the unstrained crystal's, and the bare levels the strained film's.", "hse06_gap_eV": 6.24, "r2scan_rvv10_gap_without_spin_orbit_coupling_eV": 5.07, "spin_orbit_coupling_included": true, "bare_ionisation_energy_eV": 7.08, "bare_electron_affinity_eV": 0.84}, "fit": "1 cell of La₂SiO₅(10-1) on 2 of CaCrO₄(101), with [010] along [010], in 68.9 Å² and 192 atoms; the film is strained by −1.3% and −3.8% in the plane and +2.2% along its normal", "values": {"valence_offset_eV": 1.29, "conduction_offset_eV": 3.97, "work_of_separation_J_per_m2": 1.03, "shortest_distance_across_A": 2.22, "interface_dipole_eV": 1.56, "alignment": "staggered (type II), with the lower conduction edge in CaCrO₄ and the higher valence edge in La₂SiO₅"}, "standard_errors": {}, "definitions": {"valence_offset_eV": "The film's valence edge less the substrate's.", "conduction_offset_eV": "The film's conduction edge less the substrate's.", "work_of_separation_J_per_m2": "The energy to part the interface into two relaxed slabs, with the film still strained.", "shortest_distance_across_A": "The shortest distance between an atom of the substrate and one of the film.", "interface_dipole_eV": "How far joining raises the film's levels against the substrate's, from where a common vacuum level puts them."}, "search": ["the learned potential PET-MAD, with D3's dispersion, relaxed 32 placings of 2 pairs of endings, and has a work of separation of 1.17 J/m² for this one", "CaCrO₄ ends, before relaxing and in one cell of its face, in Ca, O₂ at 0.4 Å, O at 0.7 Å, CrO at 1.1 Å", "La₂SiO₅ ends, before relaxing and in one cell of its face, in O₂, O₃ at 0.4 Å, La₂Si at 1.0 Å, La₂Si at 1.3 Å"], "other_endings": ["in the same DFT with CaCrO₄ ending in O, CrO at 1.7 Å, O₂ at 2.4 Å, Ca at 2.8 Å, which ranks 0.37 J/m² behind: valence offset +1.45 eV, conduction offset +4.13 eV, dipole −1.20 eV and work of separation 0.72 J/m², with a bare ionisation energy of 9.73 eV for CaCrO₄ and O–Ca nearest across (its joined cell's furthest atom, of O, moved 0.77 Å)"], "bonding": "shortest distance across 2.22 Å (O–Ca, the film's atom first); contacts within 1.17 times their covalent radii and 0.7 Å of both atoms' shortest: O–Ca 5.8 per nm² at 2.22–2.55 Å, La–O 8.7 per nm² at 2.55–3.07 Å, Si–Ca 1.5 per nm² at 2.93 Å", "structure": {"cell_A": [[-4.351, 5.758, 0.0], [-7.62, -5.758, 0.0], [0.0, 0.0, 50.4]], "symbols": "Ca O O O O Cr Cr O O O O Ca Ca O O O O Cr Cr O O O O Ca Ca O O O O Cr Cr O O O O Ca Ca O O O O Cr Cr O O O O Ca Ca O O O O Cr Cr O O O O Ca Ca O O O O Cr Cr O O O O Ca Ca O O O O Cr Cr O O O O Ca Ca O O O O Cr Cr O O O O Ca O O O O O La La Si Si La La O O O O O O O O O O La La Si Si La La O O O O O O O O O O La La Si Si La La O O O O O O O O O O La La Si Si La La O O O O O O O O O O La La Si Si La La O O O O O O O O O O La La Si Si La La O O O O O", "substrate_atoms": 96, "positions_from_the_learned_potential_A": [[-5.15, 0.63, 6.69], [-8.47, -3.54, 6.66], [-10.09, -1.42, 6.66], [-7.01, -0.76, 7.18], [-3.44, 1.91, 7.32], [-9.74, -2.83, 7.39], [-6.8, -0.61, 8.77], [-5.47, 0.39, 8.91], [-9.48, -2.63, 9.0], [-2.13, 0.03, 9.5], [-4.91, 3.7, 9.49], [-3.76, 1.68, 9.88], [-8.45, -1.86, 11.06], [-10.1, -0.23, 11.49], [-7.33, -3.9, 11.49], [-2.7, 2.48, 11.81], [-6.75, -0.58, 12.15], [-5.43, 0.42, 12.25], [-2.44, 2.68, 13.43], [-8.74, -2.08, 13.53], [-5.17, 0.62, 13.87], [-3.76, 3.33, 14.19], [-2.18, 1.24, 14.19], [-7.07, -0.82, 14.61], [-4.07, 1.44, 15.79], [-7.39, -2.7, 16.21], [-8.96, -0.61, 16.21], [-5.97, 0.01, 16.54], [-2.4, 2.71, 16.88], [-8.7, -2.05, 16.98], [-5.71, 0.21, 18.16], [-4.39, 1.2, 18.25], [-8.44, -1.85, 18.6], [-1.04, 0.86, 18.92], [-3.81, 4.52, 18.92], [-2.68, 2.47, 19.31], [-7.39, -0.96, 20.46], [-2.91, 0.55, 21.07], [-4.55, 2.6, 20.85], [-9.37, -2.73, 21.7], [-5.55, 0.21, 21.57], [-4.27, 1.23, 21.69], [-8.96, -2.02, 23.11], [-7.82, -0.9, 22.77], [-4.0, 1.5, 23.29], [-10.23, -1.37, 23.88], [-8.32, -3.13, 24.18], [-5.99, -0.17, 23.85], [-6.79, -5.12, 6.69], [-6.83, 2.22, 6.66], [-4.1, -1.42, 6.66], [-1.02, -0.76, 7.18], [-9.42, 1.91, 7.32], [-3.75, -2.83, 7.39], [-0.81, -0.61, 8.77], [-11.46, 0.39, 8.91], [-3.49, -2.63, 9.0], [-8.12, 0.03, 9.5], [-6.54, -2.06, 9.49], [-5.39, -4.08, 9.88], [-2.46, -1.86, 11.06], [-4.12, -0.23, 11.49], [-5.69, 1.86, 11.49], [-4.34, -3.28, 11.81], [-0.76, -0.58, 12.15], [-11.42, 0.42, 12.25], [-8.43, 2.68, 13.43], [-7.11, 3.67, 13.53], [-11.16, 0.62, 13.87], [-5.39, -2.43, 14.19], [-8.16, 1.24, 14.19], [-5.43, 4.94, 14.61], [-10.06, 1.44, 15.79], [-5.75, 3.06, 16.21], [-2.98, -0.61, 16.21], [-7.61, -5.75, 16.54], [-4.03, -3.05, 16.88], [-7.07, 3.71, 16.98], [-11.7, 0.21, 18.16], [-10.38, 1.2, 18.25], [-6.81, 3.9, 18.6], [-7.03, 0.86, 18.92], [-5.45, -1.23, 18.92], [-4.41, -3.3, 19.32], [-5.63, 4.67, 20.43], [-9.34, 0.48, 20.85], [-6.37, -3.04, 20.98], [-3.53, -2.64, 21.44], [-7.58, -5.33, 21.72], [-6.15, -4.5, 21.71], [-7.37, 3.32, 22.97], [-5.97, 4.18, 22.82], [-5.68, -4.29, 23.26], [-4.03, -1.51, 23.93], [-7.01, 1.93, 23.71], [-1.63, 0.63, 23.49], [-3.05, -1.15, 43.74], [-9.9, -2.27, 43.51], [-7.24, -1.65, 43.38], [-4.93, 3.37, 43.12], [-9.48, 1.23, 43.12], [-3.27, 1.33, 42.88], [-5.04, -2.24, 42.83], [-6.32, 4.03, 42.65], [-8.53, -2.3, 42.65], [-7.37, 0.59, 42.35], [-11.06, -0.34, 42.39], [-5.08, 0.1, 42.06], [-8.32, -3.8, 42.1], [-7.18, 2.94, 41.77], [-1.64, -0.41, 41.73], [-8.86, -1.18, 41.45], [-3.38, 1.82, 40.56], [-6.25, -4.66, 40.28], [-5.15, -2.22, 40.27], [-3.84, 4.44, 40.0], [-7.19, 0.66, 40.0], [-1.1, 0.89, 39.72], [-4.95, 0.1, 39.61], [-3.63, 2.97, 39.41], [-5.97, -3.33, 39.39], [-7.21, 2.93, 39.22], [-9.04, -0.55, 39.11], [-2.81, -0.53, 38.8], [-7.33, -2.75, 38.79], [-4.93, 2.46, 38.57], [-2.29, 2.88, 38.5], [-9.26, 1.9, 38.26], [-0.65, 0.55, 37.31], [-7.61, -0.43, 37.07], [-4.97, -0.0, 37.0], [-10.18, -0.54, 36.79], [-7.1, 2.97, 36.77], [-8.49, -2.77, 36.43], [-2.7, -0.47, 36.35], [-11.56, 0.01, 36.18], [-6.27, -0.5, 36.15], [-4.95, 2.36, 35.96], [-8.78, 1.55, 35.88], [-2.73, 1.77, 35.55], [-6.12, -1.97, 35.53], [-4.8, 4.69, 35.31], [-6.9, -4.45, 35.25], [-6.5, 0.65, 35.01], [-8.72, -2.21, 34.06], [-3.96, -2.87, 33.81], [-2.8, -0.49, 33.75], [-9.1, 0.41, 33.53], [-4.86, 2.43, 33.52], [-6.44, -3.11, 33.18], [-2.64, 1.84, 33.1], [-8.94, -1.06, 32.92], [-3.66, -1.57, 32.88], [-4.89, 4.67, 32.71], [-6.72, 1.2, 32.63], [-8.12, -4.53, 32.29], [-5.03, -1.02, 32.28], [-10.24, -1.56, 32.06], [-7.6, -1.14, 31.99], [-6.95, 3.65, 31.75], [-5.96, -3.46, 30.8], [-5.24, 1.32, 30.55], [-2.64, 1.8, 30.45], [-7.84, 1.22, 30.34], [-4.79, 4.71, 30.28], [-6.16, -1.03, 29.97], [-7.98, -4.49, 29.81], [-9.22, 1.76, 29.69], [-3.91, 1.24, 29.59], [-10.3, -1.63, 29.33], [-6.44, 3.28, 29.34], [-8.05, -2.25, 29.09], [-3.67, -0.24, 29.03], [-10.02, 0.65, 28.84], [-4.59, -2.63, 28.86], [-4.19, 2.36, 28.41], [-6.39, -0.41, 27.75], [-5.9, 4.56, 27.25], [-7.94, -4.56, 27.29], [-7.04, 2.2, 27.1], [-10.16, -1.59, 26.87], [-4.1, -1.34, 26.73], [-7.86, -2.22, 26.71], [-6.68, 0.73, 26.61], [-1.23, 0.17, 26.44], [-10.11, 0.71, 25.63], [-4.19, 2.92, 25.93], [-5.73, -2.76, 25.98], [-2.57, 0.86, 25.85], [-7.8, 0.02, 25.65], [-5.27, 0.71, 25.79], [-4.66, 5.45, 25.17]], "relaxed_positions_A": [[-5.15, 0.63, 6.69], [-8.47, -3.54, 6.66], [-10.09, -1.42, 6.66], [-7.01, -0.76, 7.18], [-3.44, 1.91, 7.32], [-9.74, -2.83, 7.39], [-6.8, -0.61, 8.77], [-5.47, 0.39, 8.91], [-9.48, -2.63, 9.0], [-2.13, 0.03, 9.5], [-4.91, 3.7, 9.49], [-3.76, 1.68, 9.88], [-8.45, -1.86, 11.06], [-10.1, -0.23, 11.49], [-7.33, -3.9, 11.49], [-2.7, 2.48, 11.81], [-6.75, -0.58, 12.15], [-5.43, 0.42, 12.25], [-2.44, 2.68, 13.43], [-8.74, -2.08, 13.53], [-5.17, 0.62, 13.87], [-3.76, 3.33, 14.19], [-2.18, 1.24, 14.19], [-7.07, -0.82, 14.61], [-4.07, 1.44, 15.79], [-7.39, -2.7, 16.21], [-8.96, -0.61, 16.21], [-5.97, 0.01, 16.54], [-2.4, 2.71, 16.88], [-8.7, -2.05, 16.98], [-5.71, 0.21, 18.16], [-4.39, 1.2, 18.25], [-8.44, -1.85, 18.6], [-1.04, 0.86, 18.92], [-3.81, 4.52, 18.92], [-2.65, 2.48, 19.35], [-7.41, -0.97, 20.49], [-2.87, 0.56, 21.1], [-4.57, 2.56, 20.77], [-9.38, -2.59, 21.54], [-5.52, 0.17, 21.53], [-4.27, 1.22, 21.66], [-8.98, -2.02, 23.03], [-7.76, -0.95, 22.78], [-4.05, 1.56, 23.24], [-10.22, -1.31, 23.78], [-8.44, -3.2, 24.05], [-5.94, -0.18, 23.82], [-6.79, -5.12, 6.69], [-6.83, 2.22, 6.66], [-4.1, -1.42, 6.66], [-1.02, -0.76, 7.18], [-9.42, 1.91, 7.32], [-3.75, -2.83, 7.39], [-0.81, -0.61, 8.77], [-11.46, 0.39, 8.91], [-3.49, -2.63, 9.0], [-8.12, 0.03, 9.5], [-6.54, -2.06, 9.49], [-5.39, -4.08, 9.88], [-2.46, -1.86, 11.06], [-4.12, -0.23, 11.49], [-5.69, 1.86, 11.49], [-4.34, -3.28, 11.81], [-0.76, -0.58, 12.15], [-11.42, 0.42, 12.25], [-8.43, 2.68, 13.43], [-7.11, 3.67, 13.53], [-11.16, 0.62, 13.87], [-5.39, -2.43, 14.19], [-8.16, 1.24, 14.19], [-5.43, 4.94, 14.61], [-10.06, 1.44, 15.79], [-5.75, 3.06, 16.21], [-2.98, -0.61, 16.21], [-7.61, -5.75, 16.54], [-4.03, -3.05, 16.88], [-7.07, 3.71, 16.98], [-11.7, 0.21, 18.16], [-10.38, 1.2, 18.25], [-6.81, 3.9, 18.6], [-7.03, 0.86, 18.92], [-5.45, -1.23, 18.92], [-4.41, -3.29, 19.39], [-5.64, 4.64, 20.48], [-9.3, 0.53, 20.85], [-6.33, -3.02, 20.94], [-3.38, -2.46, 21.34], [-7.56, -5.31, 21.7], [-6.14, -4.47, 21.71], [-7.24, 3.39, 22.9], [-5.76, 4.11, 22.81], [-5.67, -4.23, 23.23], [-3.79, -1.33, 23.85], [-7.04, 1.94, 23.57], [-1.76, 0.52, 23.55], [-3.0, -1.11, 43.7], [-9.86, -2.23, 43.47], [-7.19, -1.61, 43.34], [-4.88, 3.42, 43.08], [-9.43, 1.27, 43.08], [-3.22, 1.38, 42.84], [-4.99, -2.19, 42.79], [-6.27, 4.08, 42.61], [-8.49, -2.25, 42.61], [-7.33, 0.63, 42.31], [-11.01, -0.29, 42.35], [-5.03, 0.14, 42.02], [-8.28, -3.75, 42.06], [-7.14, 2.99, 41.73], [-1.59, -0.37, 41.69], [-8.81, -1.14, 41.41], [-3.34, 1.86, 40.52], [-6.2, -4.62, 40.24], [-5.11, -2.18, 40.23], [-3.79, 4.49, 39.96], [-7.15, 0.71, 39.96], [-1.06, 0.94, 39.68], [-4.9, 0.14, 39.57], [-3.59, 3.01, 39.37], [-5.92, -3.29, 39.35], [-7.16, 2.98, 39.18], [-8.99, -0.51, 39.07], [-2.76, -0.48, 38.76], [-7.29, -2.71, 38.75], [-4.88, 2.5, 38.53], [-2.24, 2.92, 38.46], [-9.21, 1.95, 38.22], [-0.6, 0.59, 37.27], [-7.56, -0.38, 37.03], [-4.93, 0.04, 36.96], [-10.13, -0.5, 36.75], [-7.05, 3.02, 36.73], [-8.44, -2.72, 36.39], [-2.66, -0.42, 36.31], [-11.51, 0.06, 36.14], [-6.23, -0.46, 36.11], [-4.91, 2.4, 35.92], [-8.73, 1.6, 35.84], [-2.68, 1.81, 35.5], [-6.07, -1.92, 35.49], [-4.75, 4.74, 35.27], [-6.85, -4.41, 35.21], [-6.45, 0.69, 34.97], [-8.67, -2.17, 34.02], [-3.91, -2.82, 33.77], [-2.75, -0.45, 33.71], [-9.05, 0.45, 33.49], [-4.82, 2.47, 33.48], [-6.39, -3.07, 33.14], [-2.59, 1.88, 33.06], [-8.89, -1.01, 32.88], [-3.61, -1.53, 32.84], [-4.85, 4.71, 32.67], [-6.67, 1.25, 32.59], [-8.07, -4.49, 32.25], [-4.99, -0.98, 32.24], [-10.19, -1.51, 32.02], [-7.56, -1.09, 31.95], [-6.9, 3.69, 31.71], [-5.91, -3.42, 30.76], [-5.2, 1.35, 30.47], [-2.6, 1.85, 30.39], [-7.8, 1.26, 30.25], [-4.74, 4.77, 30.22], [-6.12, -0.98, 29.95], [-7.94, -4.43, 29.81], [-9.18, 1.8, 29.63], [-3.87, 1.28, 29.53], [-10.25, -1.58, 29.34], [-6.41, 3.31, 29.33], [-8.02, -2.2, 29.01], [-3.63, -0.2, 28.97], [-9.99, 0.7, 28.77], [-4.56, -2.59, 28.79], [-4.14, 2.42, 28.35], [-6.36, -0.37, 27.67], [-5.86, 4.6, 27.23], [-7.89, -4.51, 27.22], [-7.0, 2.26, 27.0], [-10.12, -1.53, 26.8], [-4.07, -1.31, 26.7], [-7.83, -2.16, 26.66], [-6.65, 0.78, 26.54], [-1.2, 0.2, 26.41], [-10.09, 0.74, 25.66], [-4.2, 2.97, 25.95], [-5.71, -2.69, 25.83], [-2.55, 0.87, 25.82], [-7.77, 0.07, 25.57], [-5.24, 0.76, 25.7], [-4.65, 5.47, 25.13]], "largest_force_eV_per_A": 0.068}, "notes_on_the_results": {"warnings": ["The joined cell has rearranged, moving an atom of Ca in CaCrO₄ by 1.9 Å, and another search could end elsewhere."]}, "run_times": ["structure search with the learned potential PET-MAD and D3 (192 atoms): 693 s on 16 vCPUs (AMD EPYC).", "r²SCAN+rVV10 potentials and edges of a bulk crystal in our DFT code, 2 runs (12 to 32 atoms): 6 to 19 s each on 16 vCPUs (Intel Xeon).", "HSE06 band edges of a bulk crystal in our DFT code (12 atoms): 11 s on 16 vCPUs (Intel Xeon).", "HSE06 band edges of a bulk crystal in our DFT code (32 atoms): 12 s on 60 vCPUs (AMD EPYC).", "r²SCAN+rVV10 relaxation of a slab in our DFT code, 5 runs (96 to 192 atoms): 55 to 1,119 s each on 16 vCPUs (AMD EPYC, Intel Xeon).", "r²SCAN+rVV10 single point of a slab in our DFT code, 5 runs (96 to 192 atoms): 46 to 255 s each on 16 vCPUs (AMD EPYC, Intel Xeon)."]}